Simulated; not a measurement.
{"reaction": "HfCl4 + CH3C(O)OH → Hf(CH3C(O)O)Cl3 + HCl", "what": "Protolysis in the gas: the CH3C(O)O of CH3C(O)OH takes the place of Cl on Hf, and that leaves with its H.", "abbreviations": {"CH3C(O)O": "acetate"}, "about": "One reaction of two uncharged molecules in the gas. The first is a precursor for atomic layer or chemical vapour deposition, a fragment of one or the product of its earlier exchanges, and the other a co-reactant, etchant, by-product or radical that it may meet. Such reactions run where doses overlap, and are only analogues of those on a surface. The reaction was listed by rule, so the same pair may react faster in another way, and its molecules may never have been made. Each is taken as a monomer, though some, such as BH3 and many of Al's, dimerise. Formulas show which atoms are joined, and no multiple bonds.", "method": {"program": "PySCF 2.15.1, in Gaussian basis sets with density fitting. Elements beyond Kr have scalar-relativistic core potentials, and lighter ones no relativity.", "search": "The learned potential OrbMol-v2 searched each molecule's shapes, conformers and spins. It sought the path from random guesses with the bonds half made, and by drawing the free molecules together, and followed each saddle down on both sides. Isomers of one complex are taken to interconvert freely.", "structures": "The lowest few forms of each molecule and the lowest path's saddles were relaxed in ωB97X-D3(BJ), in def2-TZVP with def2-SVP on C and H. So were that path's intermediates, and the reactants' complex and the deepest one where the potential binds them by over 34 kJ/mol, in one whole spin. That functional also gave the harmonic vibrations (by finite differences), the dipoles, the Mayer bond orders and the Hirshfeld charges, whose free atoms are spherical, spin-restricted Hartree–Fock ones.", "energies": "Single points on those structures in def2-TZVPD, with no counterpoise correction. ωB97M-V is the main method, and each molecule has the spin that is lowest in it. Open shells are unrestricted, and so is a singlet saddle, pair's complex or molecule with a partly filled d shell, where ωB97X-D3(BJ) finds that lower. Those states were tested for stability only in that functional, from which the others start. The d⁰ molecules of Cr, Ru and Os were tested too, unless a doubt says otherwise, but are taken as open shells only where all four functionals prefer that by 8 kJ/mol or more, since exact exchange favours it. Other singlet molecules are restricted and untested. r²SCAN has no exact exchange, and usually puts barriers too low. Spin–orbit coupling is left out, but for the levels of free O, OH and halogen atoms, which are from separate first-order PBE0 runs in our DFT code.", "CCSD(T)": "On restricted Hartree–Fock orbitals with a frozen core, in def2-TZVPP, plus MP2's change on going to def2-QZVPP. It isn't extrapolated to a complete basis. Transition metals' outer s and p shells, and the d shells of Ga to Br and In to I, are correlated in these valence bases with no counterpoise correction, which overbinds their saddles and complexes (by up to 26 kJ/mol, or 39%, in a few tests in MP2).", "thermal_terms": "Ideal gases at 1 bar, of rigid rotors with unscaled harmonic vibrations, each in one conformer. The entropy of modes under about 100 cm⁻¹ is damped by Grimme's formula. All the methods share these terms.", "rates": "Transition-state theory from the free reactants over each saddle, with Eckart's tunnelling. That is in series with their meeting, as hard spheres 5 Å across, and with the products' parting, by detailed balance with such a meeting (or for a single product, with its falling apart at kT/h). They're forward rates, in the limit of high pressure, with any complex in a steady state. An error of 10 kJ/mol changes one eightfold at 300 °C. The shared entropies' error can be tenfold too, and isn't in the spread."}, "known_errors": ["Against measurements on small molecules, ωB97M-V missed three of our five marks. Its reaction enthalpies are off by 7 kJ/mol on average (8%) in 27 cases with no transition metal, which passed, and by 20 (24%) in 14 with one, which missed. Its 16 rates of abstraction are off threefold on average, which passed. Its 12 other rates are off twentyfold, and their changes between like cases by 106%, which missed. The worst are its only two of transition metals: Ti(NMe2)4 with NH3 is ten million times too slow, for no known reason, and Fe(CO)4 with H2, which changes spin, 20,000 times too fast. Its 20 activation energies are off by 7 kJ/mol (42%), which missed. In that order CCSD(T), which lacks that Ti case, is off by 6%, 16%, elevenfold, eightfold and 21%. Four more cases have no calculated rate. Nearly all the rates are of silanes and germanes, and none is of Mo, W, Ru, Rh or Ir, nor of an exchange between centres, a silylation, an addition to an oxo or a transfer of O.", "In 47 random cases with a rate, most of them small, a separate search from other random starts gave one over ten times higher in 1 (2%), by 300,000 times, and over ten times lower in 2.", "DFT refines only the potential's lowest saddle for a stage, unless that fails. "], "molecules": {"HfCl4": {"spin": "singlet", "reacting_bonds": ["Hf–Cl 2.31 Å, order 1.17"], "charges_e": ["Hf +0.66"], "dipole_D": 0.0, "symmetry_number": 12}, "CH3C(O)OH": {"spin": "singlet", "reacting_bonds": ["H–O 0.97 Å, order 0.95"], "dipole_D": 1.77, "symmetry_number": 1}, "Hf(CH3C(O)O)Cl3": {"spin": "singlet", "reacting_bonds": ["Hf–O 2.14 Å, order 0.64; summed over that group's 2 donor atoms, 1.16"], "charges_e": ["Hf +0.69"], "dipole_D": 4.79, "symmetry_number": 1}, "HCl": {"spin": "singlet", "reacting_bonds": ["H–Cl 1.28 Å, order 0.99"], "dipole_D": 1.26, "symmetry_number": 1}}, "reaction_enthalpy_at_298_K_kJ_mol": {"ωB97M-V": -21.0, "PW6B95-D3(BJ)": -15.1, "PBE0-D3(BJ)": -11.6, "r²SCAN-D4": -16.8, "CCSD(T)": -24.7, "range": "13.1 kJ/mol, 73% of their mean size", "signs": "agree"}, "of_which_zero_point_kJ_mol": -12.7, "reaction_entropy_at_298_K_J_mol_K": -6.6, "ωB97M-V_reaction_free_energy_at_1_bar_kJ_mol": {"100 °C": -18.0, "200 °C": -16.8, "300 °C": -15.7, "400 °C": -14.6}, "paths": [{"whole_spin": "singlet", "tries": 192, "path": "The lowest found. A lower one may exist.", "stages": [{"saddle_between": "the reactants' complex and the products' complex, by descents in DFT", "imaginary_mode_cm-1": "669i", "enthalpy_over_the_free_reactants_at_298_K_kJ_mol": {"ωB97M-V": -13.1, "PW6B95-D3(BJ)": -6.8, "PBE0-D3(BJ)": -10.1, "r²SCAN-D4": -20.6, "CCSD(T)": -13.5, "range": "13.8 kJ/mol, 108% of their mean size", "signs": "agree"}, "of_which_zero_point_kJ_mol": -11.3, "entropy_at_298_K_J_mol_K": -166.7, "parting": ["Hf–Cl 2.65 Å, order 0.49", "H–O 1.30 Å, order 0.31"], "forming": ["Hf–O 2.23 Å, order 0.50; summed over that group's 2 donor atoms, 0.80", "H–Cl 1.48 Å, order 0.60"], "charge_on_the_first_reactants_atoms_e": -0.1, "structure_Å": "Hf 0.00 0.00 0.00; Cl -0.88 0.91 1.96; Cl 2.35 0.94 0.78; Cl 0.59 -2.20 0.44; Cl -2.00 -0.15 -1.21; C 1.03 2.40 -3.25; H 1.71 3.24 -3.06; H 0.05 2.82 -3.50; H 1.39 1.77 -4.07; C 0.88 1.60 -2.00; O 0.97 0.35 -1.98; O 0.59 2.19 -0.88; H 1.55 1.88 -0.05"}], "lowest_complexes_found": [{"what": "the reactants' complex", "enthalpy_over_the_free_reactants_at_298_K_kJ_mol": {"ωB97M-V": -90.4, "PW6B95-D3(BJ)": -84.6, "PBE0-D3(BJ)": -87.1, "r²SCAN-D4": -89.5, "range": "5.8 kJ/mol, 7% of their mean size", "signs": "agree"}, "entropy_at_298_K_J_mol_K": -155.0, "parting": ["Hf–Cl 2.41 Å, order 0.89", "H–O 0.99 Å, order 0.88"], "forming": ["Hf–O 2.23 Å, order 0.38", "H–Cl 2.10 Å, order 0.14"], "charge_on_the_first_reactants_atoms_e": -0.22}]}], "rates": {"°C": [100, 200, 300, 400], "log10_rate_constant_cm3_per_molecule_and_s": {"ωB97M-V": [-13.3, -13.6, -13.7, -13.7], "PW6B95-D3(BJ)": [-14.2, -14.3, -14.3, -14.2], "PBE0-D3(BJ)": [-13.8, -13.9, -14.0, -14.0], "r²SCAN-D4": [-12.3, -12.7, -13.0, -13.1], "CCSD(T)": [-13.3, -13.5, -13.6, -13.7], "range": [1.9, 1.6, 1.3, 1.1]}, "ωB97M-V_log10_chance_per_collision": [-3.8, -4.1, -4.3, -4.4], "ωB97M-V_limited_at_300_°C_by": "a saddle", "ωB97M-V_tunnelling_factor_at_the_highest_saddle": [1.0, 1.0, 1.0, 1.0]}, "doubts": ["Some of these results are doubtful; see the notes after them."], "notes_on_the_results": {"doubts": ["Its highest saddle lies below the free reactants in electronic energy, where transition-state theory overstates the rate. No barrier was sought on the way into the complex before it."]}, "run_times": ["search over shapes, conformers and spins, with the learned potential OrbMol-v2, 4 runs (2 to 11 atoms): 10 to 41 s each on 4 vCPUs (AMD EPYC).", "ωB97X-D3(BJ) relaxations and vibrations, and single points in four functionals, in PySCF, 2 runs (5 to 11 atoms): 181 to 1,750 s each on 8 vCPUs (AMD EPYC).", "ωB97X-D3(BJ) relaxations and vibrations, and single points in four functionals, in PySCF, 2 runs (2 to 8 atoms): 8 to 142 s each on 4 vCPUs (AMD EPYC).", "search for a reaction's path, with the learned potential OrbMol-v2, 2 runs (13 atoms): 217 to 485 s each on 16 vCPUs (AMD EPYC, Intel Xeon).", "ωB97X-D3(BJ) saddle search and vibrations, and single points in four functionals, in PySCF (13 atoms): 1,944 s on 16 vCPUs (AMD EPYC).", "ωB97X-D3(BJ) relaxation of a complex, its vibrations, and single points in four functionals, in PySCF (13 atoms): 767 s on 16 vCPUs (AMD EPYC).", "CCSD(T) in a triple-zeta basis, and MP2 in that and a quadruple-zeta one, in PySCF (13 atoms): 7,141 s on 32 vCPUs (AMD EPYC).", "CCSD(T) in a triple-zeta basis, and MP2 in that and a quadruple-zeta one, in PySCF, 2 runs (5 to 8 atoms): 94 to 256 s each on 8 vCPUs (AMD EPYC).", "CCSD(T) in a triple-zeta basis, and MP2 in that and a quadruple-zeta one, in PySCF (11 atoms): 2,825 s on 16 vCPUs (AMD EPYC).", "CCSD(T) in a triple-zeta basis, and MP2 in that and a quadruple-zeta one, in PySCF (2 atoms): 4 s on 4 vCPUs (AMD EPYC)."]}